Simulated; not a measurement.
{"formula": "Mn3P2", "space_group": "C2/m", "property": "orbital make-up of the electronic states", "method": {"name": "r²SCAN, with Löwdin's projections of the states", "program": "our DFT code", "known_error": "In our tests on 61 crystals, our DFT code and VASP agreed within 0.05 eV on a centre and 1 point on a share nine times in ten, but another choice of orbitals often changes a share by 10 to 60% of itself, and typically moves a centre by 0.1 eV, or by 0.3 for an early metal's d and 0.7 for a metal's p."}, "notes": ["Our DFT code projects the states on free atoms' orbitals, made orthogonal by Löwdin's method, and our own script averages over energy, so counts and shares are approximate.", "A shell's centre is the mean energy of the middle 80% of its filled states, over all its element's atoms, and its marks are the means around their 10% and 90% points. Its count includes its share of the bonds, so a formally empty shell has one too.", "Energies are from the Fermi level, and states are counted down to −12 eV, or −17 for P 3p. A shell may have gaps between its marks, so its centre is a mean and needn't be a level. Weight in a distant band can pull a mark far out, and the centre too.", "Densities of states are of both spins, and are converged to about 5%, except beside narrow peaks and in dips. Those at the Fermi level are averaged over about 0.1 eV, so beside a steep edge they take in its tail.", "The rest of the states lies in shells that aren't named, such as most elements' outer s, or in no orbital, as between the atoms. Most metals' empty p shells aren't projected on, so their neighbours' counts and shares take in part of that weight.", "The remaining notes are on the crystal's structure and ground state.", "r²SCAN can give a metal moments that are too large, or that the real one lacks, and can choose the wrong order.", "r²SCAN's large moments on Mn made several metals' volumes over 5% too large in our tests."], "values": {"filled_shells": {"Mn 3d": {"electrons_per_atom": 5.7, "centre_eV": -2.92, "lower_mark_eV": -5.3, "upper_mark_eV": -0.9}, "P 3p": {"electrons_per_atom": 4.0, "centre_eV": -4.65, "lower_mark_eV": -6.8, "upper_mark_eV": -1.7}}, "states_at_the_fermi_level_per_eV_per_atom": 0.45, "mean_states_per_eV_per_atom_in_ranges_from_the_fermi_level": {"−1.5 to 0 eV": 0.56, "−0.3 to 0 eV": 0.5, "0 to 0.3 eV": 0.45, "0 to 1.5 eV": 0.63}, "shares_at_the_fermi_level_percent": {"Mn 3d": 77, "P 3p": 13, "the rest": 10}, "states_at_the_fermi_level_per_eV_per_atom_of_its_element": {"Mn 3d": 0.58, "P 3p": 0.15}}, "structure": {"cell": {"a": 12.542, "b": 3.351, "c": 8.842, "beta": 133.07}, "sites": [["Mn", "2a", 0, 0, 0], ["Mn", "2d", 0, 0.5, 0.5], ["Mn", "4i", 0.1216, 0, 0.4153], ["Mn", "4i", 0.2148, 0, 0.8372], ["P", "4i", 0.2507, 0, 0.3209], ["P", "4i", 0.4432, 0, 0.175]], "relaxed_in": "r²SCAN", "starting_structure": "a guess, made by putting other elements into another crystal's structure, and relaxing or resizing it with learned potentials"}, "ground_state": {"method": "r²SCAN", "program": "our DFT code", "energy_above_hull_meV_per_atom": 0, "magnetic_order": "antiferromagnetic"}, "notes_on_the_results": {"notes": ["Within 1.5 eV of the Fermi level the density of states, per eV and atom and averaged over about 0.1 eV, is highest (0.90) at +1.15 eV. Within 1.5 eV of the Fermi level it is lowest (0.41) at −0.45 eV."]}, "run_times": {"this_property": ["Our DFT code, r²SCAN single point with density of states (20 atoms, 176 k-points, 1,120-point k-mesh for the density of states, spin-polarised): 3.9 min on 16 vCPUs (Intel Xeon)."]}}